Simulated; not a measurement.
{"property": "wetting of a surface by a metal: the energies of its first pseudomorphic layers", "metal": "Zr", "substrate": "bare TiN(100)", "series": ["Whole layers on bare TiN(100), by the metal", "Whole layers of Zr, by the substrate"], "slab": "The slab was cut from the bulk crystal, with 8 atomic layers. The lowest 2 are held at the bulk's places. Its cell has 16 atoms. ", "method": "Plane-wave PAW DFT, with a dipole correction, a 16×16 k-mesh shifted off Γ and 0.15 eV of Gaussian smearing, from which the energies are extrapolated to none. r²SCAN+rVV10 (cutoff 510 eV) chose the structures. PBEsol (510 eV), rev-vdW-DF2 (510 eV) and RPBE (510 eV) relaxed those again wherever they give a value, with no wider search. All are on r²SCAN+rVV10's lattice. In the DFT code each final energy had a search for lower electronic states with collinear spins, which doesn't try every magnetic order. There is no spin–orbit, zero-point or thermal term, and no vibrations were calculated. The free atom is in each method's lowest state, which needn't be the real atom's.", "search": "Each layer has one atom in the face's smallest cell. It was relaxed from several symmetric places on each of the lowest stacks so far. Each method then relaxed the best again from a shifted start with no symmetry, while the other places may be saddles. The face's smallest cell allows nothing with a longer period, such as a slightly denser or looser layer, a dislocation, a ripple, or an alloy or antiferromagnetic order within a layer, any of which could lie lower. The clean face is unreconstructed too, which favours wetting where the real one reconstructs.", "definitions": "A layer's energy is the best stack's with it less the best without it, for each atom, over the unstrained bulk metal. If the first is negative, a whole layer is lower than large islands on this bare surface, so the metal wets it in equilibrium. If it's positive, this pseudomorphic layer alone doesn't wet.", "known_errors": "This method missed our own mark against measurements. In r²SCAN+rVV10 the first layer's sign gave the observed growth in 29 of 35 pairs, and wrongly said 'wets' in 1 and 'does not wet' in 5, while guessing that metals alone are wetted gets 29. Most of the latter misses are cobalt's. Real growth needn't be in equilibrium, and no nitride or carbide was among those pairs. On twelve of their own faces, metals' layers, which should be zero, were within 0.04 eV of it (about 1% of their cohesive energies). The smallest cell can hold a layer that isn't stable. ", "layers'_energies_over_the_bulk_metal_eV": {"layer 1": {"r²SCAN+rVV10": -0.07, "PBEsol": -0.07, "rev-vdW-DF2": -0.05, "RPBE": 0.17}, "layer 2": {"r²SCAN+rVV10": 0.12, "PBEsol": 0.08, "rev-vdW-DF2": 0.07, "RPBE": 0.1}, "layer 3": {"r²SCAN+rVV10": 0.02, "PBEsol": 0.0, "rev-vdW-DF2": 0.01, "RPBE": 0.03}}, "agreement_on_the_sign": {"layer 1": "the methods disagree", "layer 2": "all 4 methods agree", "layer 3": "too close to tell, as a value is within 0.04 eV of zero"}, "first_layer's_change_of_the_surface_energy_J_per_m2": {"r²SCAN+rVV10": -0.13, "PBEsol": -0.13, "rev-vdW-DF2": -0.09, "RPBE": 0.31}, "first_layer's_binding_against_free_atoms_eV": {"r²SCAN+rVV10": 6.03, "PBEsol": 6.86, "rev-vdW-DF2": 6.4, "RPBE": 5.49}, "free_atom's_unpaired_electrons": {"r²SCAN+rVV10": 4.0, "PBEsol": 4.0, "rev-vdW-DF2": 2.0, "RPBE": 2.0}, "bulk_metal_cohesive_energy_eV": {"r²SCAN+rVV10": 5.96, "PBEsol": 6.79, "rev-vdW-DF2": 6.35, "RPBE": 5.66}, "in_r²SCAN+rVV10": {"surface_cell_ang": [[2.485, -1.657], [1.657, 2.485]], "bulk_metal": "hcp, with a = 3.234 Å and c = 5.139 Å", "principal_strains_of_the_layers_percent": {"against fcc (100) at the same volume per atom": [-6.8, -6.8]}, "clean_slab": {"work_function_eV": 2.85}, "with 1 layer": {"neighbours_beneath_from_the_first_layer_up": ["1 N at 2.18 Å, and straight above N at a depth of 2.18 Å"], "top_layer's_other_places_over_this_one_eV": {"2 N at 2.51 Å and 2 Ti at 2.81 Å": 1.14}, "bader_charges_from_the_first_layer_up_e": [0.34], "Hirshfeld_moments_from_the_first_layer_up_muB": [0.62], "top_layer's_d_band_centre_within_-10_to_8_eV_of_the_Fermi_level_eV": 1.49, "work_function_eV": 4.06, "atoms_ang": ["Ti 0.000 0.000 2.000", "N 2.071 0.414 2.000", "N 0.000 0.000 4.112", "Ti 2.071 0.414 4.112", "Ti 0.000 0.000 6.219", "N 2.071 0.414 6.234", "N 0.000 0.000 8.317", "Ti 2.071 0.414 8.366", "Ti 0.000 0.000 10.437", "N 2.071 0.414 10.452", "N 0.000 0.000 12.567", "Ti 2.071 0.414 12.526", "Ti 0.000 0.000 14.704", "N 2.071 0.414 14.661", "Ti 2.071 0.414 16.732", "N 0.000 0.000 16.791", "Zr 0.000 0.000 18.972"]}, "with 2 layers": {"neighbours_beneath_from_the_first_layer_up": ["1 N at 2.28 Å, and straight above N at a depth of 2.28 Å", "4 Zr at 3.13 Å, and straight above Ti at a depth of 4.73 Å"], "Hirshfeld_moments_from_the_first_layer_up_muB": [0.06, -0.48], "top_layer's_d_band_centre_within_-10_to_8_eV_of_the_Fermi_level_eV": 1.59, "work_function_eV": 4.14, "atoms_ang": ["Ti 0.000 0.000 2.000", "N 2.071 0.414 2.000", "N 0.000 0.000 4.112", "Ti 2.071 0.414 4.112", "Ti 0.000 0.000 6.236", "N 2.071 0.414 6.230", "N 0.000 0.000 8.325", "Ti 2.071 0.414 8.362", "Ti -0.001 -0.001 10.429", "N 2.070 0.414 10.469", "N -0.001 -0.001 12.559", "Ti 2.070 0.413 12.569", "Ti -0.001 -0.001 14.695", "N 2.070 0.413 14.671", "Ti 2.070 0.413 16.700", "N -0.001 -0.001 16.845", "Zr -0.002 -0.002 19.128", "Zr 2.068 0.411 21.434"]}, "with 3 layers": {"neighbours_beneath_from_the_first_layer_up": ["1 N at 2.22 Å, and straight above N at a depth of 2.22 Å", "4 Zr at 3.52 Å, and straight above Ti at a depth of 5.12 Å", "4 Zr at 3.08 Å, and straight above Zr at a depth of 5.06 Å"], "Hirshfeld_moments_from_the_first_layer_up_muB": [0.05, 0.08, -0.44], "top_layer's_d_band_centre_within_-10_to_8_eV_of_the_Fermi_level_eV": 1.57, "work_function_eV": 4.06, "atoms_ang": ["Ti 0.000 0.000 2.000", "N 2.071 0.414 2.000", "N 0.000 0.000 4.112", "Ti 2.071 0.414 4.112", "Ti 0.000 0.000 6.225", "N 2.071 0.414 6.232", "N 0.000 0.000 8.321", "Ti 2.071 0.414 8.362", "Ti 0.000 0.000 10.435", "N 2.071 0.414 10.456", "N 0.000 0.000 12.564", "Ti 2.071 0.414 12.541", "Ti 0.000 0.000 14.701", "N 2.071 0.414 14.666", "Ti 2.071 0.414 16.728", "N 0.000 0.000 16.804", "Zr 0.000 0.000 19.028", "Zr 2.072 0.414 21.847", "Zr 4.143 0.828 24.090"]}}, "run_times": ["r²SCAN+rVV10 relaxation of a clean slab (16 atoms): 395 s on 16 vCPUs (Intel Xeon).", "r²SCAN+rVV10 relaxation of whole layers, with the search for lower states, in the DFT code, 6 runs (17 to 19 atoms): 400 to 2,172 s each on 16 vCPUs (AMD EPYC, Intel Xeon).", "r²SCAN+rVV10 relaxation of whole layers from a shifted start, with no symmetry, in the DFT code, 7 runs (17 to 19 atoms): 293 to 1,360 s each on 16 vCPUs (AMD EPYC, Intel Xeon).", "PBEsol relaxation of a clean slab (16 atoms): 13 s on 16 vCPUs (AMD EPYC).", "PBEsol relaxation of whole layers, with the search for lower states, in the DFT code, 3 runs (17 to 19 atoms): 267 to 400 s each on 16 vCPUs (AMD EPYC, Intel Xeon).", "PBEsol relaxation of whole layers from a shifted start, with no symmetry, in the DFT code, 3 runs (17 to 19 atoms): 106 to 191 s each on 16 vCPUs (AMD EPYC, Intel Xeon).", "rev-vdW-DF2 relaxation of a clean slab (16 atoms): 37 s on 16 vCPUs (Intel Xeon).", "rev-vdW-DF2 relaxation of whole layers, with the search for lower states, in the DFT code, 3 runs (17 to 19 atoms): 349 to 755 s each on 16 vCPUs (Intel Xeon).", "rev-vdW-DF2 relaxation of whole layers from a shifted start, with no symmetry, in the DFT code, 3 runs (17 to 19 atoms): 128 to 351 s each on 16 vCPUs (Intel Xeon).", "RPBE relaxation of a clean slab (16 atoms): 23 s on 16 vCPUs (AMD EPYC).", "RPBE relaxation of whole layers, with the search for lower states, in the DFT code, 3 runs (17 to 19 atoms): 289 to 555 s each on 16 vCPUs (AMD EPYC, Intel Xeon).", "RPBE relaxation of whole layers from a shifted start, with no symmetry, in the DFT code, 3 runs (17 to 19 atoms): 148 to 292 s each on 16 vCPUs (AMD EPYC, Intel Xeon).", "r²SCAN+rVV10 single point of a clean slab, with the search for lower states, in the DFT code (16 atoms): 161 s on 16 vCPUs (AMD EPYC).", "r²SCAN+rVV10 states of a free atom in the DFT code (1 atoms): 112 s on 8 vCPUs (AMD EPYC).", "r²SCAN+rVV10 relaxation of a bulk metal in the DFT code (2 atoms): 18 s on 8 vCPUs (AMD EPYC).", "PBEsol single point of a clean slab, with the search for lower states, in the DFT code (16 atoms): 175 s on 16 vCPUs (Intel Xeon).", "PBEsol states of a free atom in the DFT code (1 atoms): 55 s on 8 vCPUs (AMD EPYC).", "PBEsol relaxation of a bulk metal in the DFT code (2 atoms): 13 s on 8 vCPUs (AMD EPYC).", "rev-vdW-DF2 single point of a clean slab, with the search for lower states, in the DFT code (16 atoms): 163 s on 16 vCPUs (Intel Xeon).", "rev-vdW-DF2 states of a free atom in the DFT code (1 atoms): 83 s on 8 vCPUs (AMD EPYC).", "rev-vdW-DF2 relaxation of a bulk metal in the DFT code (2 atoms): 14 s on 8 vCPUs (AMD EPYC).", "RPBE single point of a clean slab, with the search for lower states, in the DFT code (16 atoms): 134 s on 16 vCPUs (AMD EPYC).", "RPBE states of a free atom in the DFT code (1 atoms): 33 s on 8 vCPUs (AMD EPYC).", "RPBE relaxation of a bulk metal in the DFT code (2 atoms): 13 s on 8 vCPUs (AMD EPYC)."]}